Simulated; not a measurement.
{"material": "P-3m1 CaMg₂As₂(0001) on P-3m1 La₂O₃(0001)", "family": "junctions of semiconductors and insulators", "design": {"substrate": "La2O3", "film": "CaMg2As2", "fit": 1}, "method": "One abrupt interface between two stoichiometric slabs in vacuum, at 0 K, with the film strained to the substrate. Indices are on the axes of each space group's standard setting. Each crystal was relaxed beforehand in r²SCAN+rVV10 in VASP. The learned potential PET-MAD ranked its faces and endings, and with D3 chose the arrangement, and but for magnetic metals and some other magnets set the film's thinning and inner displacements and each slab's far face, which DFT holds as they are. r²SCAN+rVV10 in our DFT code (PAW, 480 eV, dipole correction) relaxed up to 6 Å on each side of the interface, and the same atoms of each slab alone, for up to three pairs of endings. The values are those of the pair with the highest work of separation less the cost of its two cuts, which is the potential's less what the bare slabs gain in DFT. Band edges are those of the unstrained bulk crystals in HSE06, plus any spin–orbit shift from r²SCAN in VASP, lined up by the atoms' potentials in each slab's middle, and followed to the interface along any field there.", "check_against_measurements": {"summary": "The valence offsets were compared with published measurements on 103 pairs, whatever face was measured, and the conduction offsets on 40, many of them derived from measured gaps. They were 0.91 and 0.93 eV off (root mean square). Half of the valence offsets were within 0.38 eV, but 19 missed by over 1 eV, and the worst by 3.9 eV. Sorted afterwards, those with a face that is said to be made neutral by a partly filled plane, or with a warning of a field, did no better than predicting no change, and those with a gap of over 6 eV were about 1.2 eV off. The work and the dipole are unchecked. About a fifth of the library was added after this comparison: most of its magnets, ordered alloys and semimetals, every crystal of over 24 atoms, and those with Pr, Nd or a noble gas.", "properties": {"valence offset": {"bar": "missed, with a mean error in a change of 0.92 eV, against a bar of 0.35 and 1.76 for predicting no change", "least_change_taken_as_resolved": "0.95 eV"}, "conduction offset": {"bar": "missed, with a mean error in a change of 0.70 eV, against a bar of 0.35 and 1.42 for predicting no change", "least_change_taken_as_resolved": "0.95 eV"}}}, "warnings": ["Nothing tests how far the two crystals would react in time, or whether this interface could be grown. Other faces, endings or oxygen contents can give very different values."], "substrate": {"formula": "La2O3", "space_group": "P-3m1", "lattice_lengths_A": [3.924, 3.924, 6.077], "face": "(0001)", "cells_in_the_ending": 1, "outer_planes_before_relaxing": "O, La at 0.7 Å, O at 2.1 Å", "on_the_relaxed_bare_face": "each element's outermost atom lies at a depth of 0.0 Å for O and 0.6 Å for La", "hse06_gap_eV": 5.27, "r2scan_rvv10_gap_without_spin_orbit_coupling_eV": 4.18, "spin_orbit_coupling_included": true, "bare_ionisation_energy_eV": 6.37, "bare_electron_affinity_eV": 1.09}, "film": {"formula": "CaMg2As2", "space_group": "P-3m1", "lattice_lengths_A": [4.335, 4.335, 7.099], "face": "(0001)", "cells_in_the_ending": 1, "outer_planes_before_relaxing": "Mg, As at 0.8 Å, Ca at 2.6 Å", "on_the_relaxed_bare_face": "each element's outermost atom lies at a depth of 0.0 Å for Mg, 0.5 Å for As and 2.3 Å for Ca", "note": "The lattice lengths are the unstrained crystal's, and the bare levels the strained film's.", "hse06_gap_eV": 1.84, "r2scan_rvv10_gap_without_spin_orbit_coupling_eV": 1.64, "spin_orbit_coupling_included": true, "bare_ionisation_energy_eV": 4.43, "bare_electron_affinity_eV": 2.59}, "fit": "3 cells of CaMg₂As₂(0001) on 4 of La₂O₃(0001), with [01-10] along [11-20], in 53.3 Å² and 105 atoms; the film is strained by +4.5% and +4.5% in the plane and −2.5% along its normal", "values": {"valence_offset_eV": 2.58, "conduction_offset_eV": -0.85, "work_of_separation_J_per_m2": 1.02, "shortest_distance_across_A": 2.0, "interface_dipole_eV": 0.65, "alignment": "straddling (type I), with the lower conduction edge in CaMg₂As₂ and the higher valence edge in CaMg₂As₂"}, "standard_errors": {}, "definitions": {"valence_offset_eV": "The film's valence edge less the substrate's.", "conduction_offset_eV": "The film's conduction edge less the substrate's.", "work_of_separation_J_per_m2": "The energy to part the interface into two relaxed slabs, with the film still strained.", "shortest_distance_across_A": "The shortest distance between an atom of the substrate and one of the film.", "interface_dipole_eV": "How far joining raises the film's levels against the substrate's, from where a common vacuum level puts them."}, "search": ["the learned potential PET-MAD, with D3's dispersion, relaxed 32 placings, and has a work of separation of 1.18 J/m² for this one", "La₂O₃ ends, before relaxing and in one cell of its face, in O, La at 0.7 Å, O at 2.1 Å", "CaMg₂As₂ ends, before relaxing and in one cell of its face, in Mg, As at 0.8 Å, Ca at 2.6 Å"], "other_endings": [], "bonding": "shortest distance across 2.00 Å (Mg–O, the film's atom first); contacts within 1.17 times their covalent radii and 0.7 Å of both atoms' shortest: Mg–O 5.6 per nm² at 2.00 Å, As–La 5.6 per nm² at 3.38 Å", "structure": {"cell_A": [[7.848, 0.0, 0.0], [-3.924, 6.797, 0.0], [0.0, 0.0, 50.4]], "symbols": "O La O La O O La O La O O La O La O O La O La O O La O La O O La O La O O La O La O O La O La O O La O La O O La O La O O La O La O O La O La O Mg As Ca As Mg Mg As Ca As Mg Mg As Ca As Mg Mg As Ca As Mg Mg As Ca As Mg Mg As Ca As Mg Mg As Ca As Mg Mg As Ca As Mg Mg As Ca As Mg", "substrate_atoms": 60, "positions_from_the_learned_potential_A": [[-0.0, 2.26, 6.66], [1.96, 1.13, 7.29], [0.0, 0.01, 8.82], [-0.0, 2.26, 10.32], [1.96, 1.13, 10.99], [-0.0, 2.27, 12.76], [1.96, 1.13, 13.42], [0.0, 0.0, 14.91], [-0.0, 2.27, 16.4], [1.96, 1.13, 17.06], [0.03, 2.3, 18.92], [2.02, 1.12, 19.48], [3.92, 6.78, 21.38], [0.44, 2.21, 22.65], [2.3, 0.62, 23.34], [-1.96, 5.66, 6.66], [-0.0, 4.53, 7.29], [-1.96, 3.4, 8.82], [-1.96, 5.66, 10.32], [0.0, 4.53, 10.99], [-1.96, 5.66, 12.76], [-0.0, 4.53, 13.42], [-1.96, 3.4, 14.91], [-1.96, 5.66, 16.4], [-0.0, 4.53, 17.06], [-1.94, 5.62, 18.92], [-0.0, 4.53, 19.62], [5.39, 3.49, 21.02], [-2.25, 5.3, 22.65], [-0.0, 4.53, 22.3], [3.92, 2.26, 6.66], [5.88, 1.13, 7.29], [3.93, 0.01, 8.82], [3.92, 2.26, 10.32], [5.89, 1.13, 10.99], [3.92, 2.27, 12.76], [5.89, 1.13, 13.42], [3.92, -0.0, 14.91], [3.92, 2.27, 16.4], [5.89, 1.13, 17.06], [3.92, 2.27, 18.73], [5.86, 1.19, 19.48], [4.24, 0.38, 21.02], [3.92, 2.26, 22.54], [6.15, 1.69, 23.33], [1.96, 5.66, 6.66], [3.92, 4.53, 7.29], [1.96, 3.4, 8.82], [1.96, 5.66, 10.32], [3.93, 4.53, 10.99], [1.96, 5.66, 12.76], [3.92, 4.53, 13.42], [1.96, 3.4, 14.91], [1.96, 5.66, 16.4], [3.92, 4.53, 17.06], [1.91, 5.67, 18.92], [3.88, 4.49, 19.48], [2.14, 2.93, 21.02], [1.78, 6.08, 22.64], [3.29, 4.47, 23.34], [1.29, 2.26, 43.74], [-1.33, 6.79, 43.21], [3.91, 2.26, 41.43], [1.29, 2.26, 39.76], [-1.32, 6.79, 38.98], [1.3, 2.26, 37.07], [-1.32, 6.79, 36.29], [3.91, 2.26, 34.56], [1.29, 2.26, 32.83], [-1.32, 6.79, 32.05], [1.3, 2.26, 30.15], [2.6, 0.0, 29.37], [3.91, 2.26, 27.75], [1.2, 2.36, 25.93], [2.59, 0.23, 25.27], [5.21, 4.52, 43.74], [6.52, 2.26, 43.21], [-0.01, 4.53, 41.43], [5.22, 4.52, 39.76], [6.53, 2.26, 38.98], [5.22, 4.52, 37.07], [6.53, 2.26, 36.29], [-0.01, 4.52, 34.56], [5.22, 4.52, 32.83], [6.53, 2.26, 32.05], [5.22, 4.52, 30.15], [6.52, 2.25, 29.37], [-0.01, 4.53, 27.63], [-2.49, 4.56, 25.92], [6.34, 2.12, 25.27], [1.29, 6.79, 43.74], [2.6, 4.52, 43.21], [3.91, 6.79, 41.43], [1.29, 6.79, 39.76], [2.6, 4.52, 38.98], [1.3, 6.79, 37.07], [2.6, 4.52, 36.29], [3.91, 6.79, 34.56], [1.29, 6.79, 32.83], [2.6, 4.52, 32.05], [1.3, 6.79, 30.15], [2.61, 4.52, 29.37], [3.91, 6.79, 27.67], [1.26, 6.66, 25.93], [2.82, 4.43, 25.27]], "relaxed_positions_A": [[-0.0, 2.26, 6.66], [1.96, 1.13, 7.29], [0.0, 0.01, 8.82], [-0.0, 2.26, 10.32], [1.96, 1.13, 10.99], [0.0, 2.27, 12.76], [1.96, 1.13, 13.42], [0.0, 0.0, 14.91], [0.0, 2.27, 16.4], [1.96, 1.13, 17.06], [0.02, 2.31, 18.92], [2.02, 1.12, 19.49], [3.92, 6.79, 21.35], [0.43, 2.21, 22.65], [2.31, 0.62, 23.34], [-1.96, 5.66, 6.66], [-0.0, 4.53, 7.29], [-1.96, 3.4, 8.82], [-1.96, 5.66, 10.32], [0.0, 4.53, 10.99], [-1.96, 5.66, 12.76], [0.0, 4.53, 13.42], [-1.96, 3.4, 14.91], [-1.96, 5.66, 16.4], [0.0, 4.53, 17.06], [-1.94, 5.62, 18.92], [-0.0, 4.53, 19.64], [5.44, 3.45, 21.0], [-2.22, 5.32, 22.65], [-0.0, 4.53, 22.33], [3.92, 2.26, 6.66], [5.88, 1.13, 7.29], [3.93, 0.01, 8.82], [3.92, 2.26, 10.32], [5.89, 1.13, 10.99], [3.92, 2.27, 12.76], [5.89, 1.13, 13.42], [3.92, 0.0, 14.91], [3.92, 2.27, 16.4], [5.89, 1.13, 17.06], [3.92, 2.27, 18.73], [5.86, 1.19, 19.49], [4.19, 0.36, 20.99], [3.92, 2.26, 22.52], [6.15, 1.69, 23.34], [1.96, 5.66, 6.66], [3.92, 4.53, 7.29], [1.96, 3.4, 8.82], [1.96, 5.66, 10.32], [3.93, 4.53, 10.99], [1.96, 5.66, 12.76], [3.92, 4.53, 13.42], [1.96, 3.4, 14.91], [1.96, 5.66, 16.4], [3.92, 4.53, 17.06], [1.91, 5.66, 18.92], [3.88, 4.48, 19.49], [2.14, 2.99, 20.99], [1.79, 6.06, 22.65], [3.31, 4.48, 23.34], [1.29, 2.26, 43.79], [-1.32, 6.79, 43.26], [3.92, 2.26, 41.48], [1.3, 2.26, 39.81], [-1.32, 6.79, 39.03], [1.3, 2.26, 37.12], [-1.32, 6.79, 36.34], [3.92, 2.26, 34.62], [1.3, 2.26, 32.89], [-1.32, 6.79, 32.1], [1.3, 2.26, 30.2], [2.61, 0.01, 29.42], [3.92, 2.26, 27.77], [1.2, 2.36, 25.94], [2.59, 0.23, 25.28], [5.22, 4.53, 43.79], [6.53, 2.26, 43.26], [-0.01, 4.53, 41.48], [5.22, 4.53, 39.81], [6.53, 2.26, 39.03], [5.23, 4.53, 37.12], [6.53, 2.26, 36.34], [-0.01, 4.53, 34.62], [5.22, 4.53, 32.89], [6.53, 2.26, 32.1], [5.23, 4.53, 30.2], [6.53, 2.25, 29.42], [-0.01, 4.53, 27.67], [-2.48, 4.57, 25.93], [6.34, 2.13, 25.28], [1.29, 6.79, 43.79], [2.6, 4.53, 43.26], [3.92, 6.8, 41.48], [1.3, 6.79, 39.81], [2.61, 4.53, 39.03], [1.3, 6.79, 37.12], [2.61, 4.53, 36.34], [3.92, 6.79, 34.62], [1.3, 6.79, 32.89], [2.61, 4.53, 32.1], [1.3, 6.79, 30.2], [2.62, 4.53, 29.42], [3.92, 6.79, 27.69], [1.27, 6.65, 25.93], [2.82, 4.43, 25.28]], "largest_force_eV_per_A": 0.014}, "run_times": ["structure search with the learned potential PET-MAD and D3 (105 atoms): 160 s on 16 vCPUs (AMD EPYC).", "r²SCAN+rVV10 potentials and edges of a bulk crystal in our DFT code, 2 runs (5 atoms): 6 to 8 s each on 16 vCPUs (AMD EPYC).", "HSE06 band edges of a bulk crystal in our DFT code, 2 runs (5 atoms): 7 to 8 s each on 16 vCPUs (AMD EPYC).", "r²SCAN+rVV10 relaxation of a slab in our DFT code, 3 runs (45 to 105 atoms): 39 to 475 s each on 16 vCPUs (AMD EPYC).", "r²SCAN+rVV10 single point of a slab in our DFT code, 3 runs (45 to 105 atoms): 18 to 176 s each on 16 vCPUs (AMD EPYC)."]}